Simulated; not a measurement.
{"film": "amorphous In–Ga–Zn oxide (In:Ga:Zn = 1:1:4)", "defect": "one H in an oxygen vacancy", "series": "Single H atoms in oxygen vacancies in amorphous In–Ga–Zn oxide (In:Ga:Zn = 1:1:4), from site to site", "method": "Plane-wave PAW DFT in our DFT code, at the one k-point (¼, ¼, ¼) and at the film's own fixed lattice. r²SCAN found the structures, with the middle of a smooth cutoff at 330 eV in the searches and then at 540 eV. HSE06, DD-PBE0 and HISS are single points at those structures, at 510 eV. DD-PBE0 has 1/ε∞ = 0.272 of exact exchange, by the film's calculated ε∞, and HISS is a double range-separated hybrid. An even number of electrons was relaxed without spin, and then tested for a lower magnetic state in r²SCAN, but in the hybrids only at saddles with a narrow gap. \"HSE06, relaxed\" is no single point, but has each structure converged again in HSE06. At each charge DFT relaxed starting structures about the site, and for a full shell that stayed there a learned potential proposed more. The lowest form at the site was taken, which needn't be the lowest in the cell. Where hops were searched, it then settled, step by step, into any lower minimum that it reaches with its electrons kept, either over less than 0.2 eV or, if that minimum is no hop away, by a way no higher than its lowest hop. Values are for the settled form unless they say otherwise. Only forms with the H on metal were searched, and a hydroxyl beside trapped electrons may lie lower. Further electrons count as the defect's if a metal within 4.2 Å of the H has a good share of them, so their trap may be a new bond beside it. Some starts at −1 moved metals or an O by 1 to 3 Å to make room for one, and how fast such a form arises is unknown. The learned potential followed up only the first round of those starts, and only where that gave a new or lower form. A hop moves an O or H by over 1.5 Å to another site, or changes what an H is bonded to. It keeps any trapped electrons at every minimum and saddle on its way, and in r²SCAN has a barrier back of at least 0.15 eV. Its barrier is r²SCAN's highest saddle over the start, with no zero-point energy or correction for images. Where it has several, those within 0.1 eV of that one were tested too, and some lower ones, as where its prefactor is large. Its rate adds the waiting time over any of them that lengthens the wait by a quarter or more in some method. An untested one may still be the slowest. A rate is along that one way, and counts no time in any minimum but the start. A hop's end may fall further. A single hop may be undone, so these aren't the activation energies of diffusion. Climbing-image nudged elastic bands (NEBs) ran towards the likeliest neighbouring minima. A saddle was sought at each hump, and any that converged was relaxed down both sides, until saddles, or NEBs with no hump, joined the two ends, or a few rounds had run. The lowest hops found are given, with each sort of end in turn. Rates are from harmonic transition-state theory with quantum modes and no thermal expansion, times Skodje and Truhlar's tunnelling factor for a parabolic barrier. A prefactor is one saddle's rate divided by exp(−barrier/kT), so it includes the zero-point energy, which the barrier leaves out. Every method's rate has r²SCAN's prefactor, in which any other mode within 15 cm⁻¹ of zero counts as 15. The modes are the whole cell's, at the lower cutoff. Structures and charges are r²SCAN's. In, Ga and Zn count as bonded to O within 2.65, 2.35 and 2.5 Å, and to H within 2.45, 2.2 and 2.25. A bond to O is broken or made if it passes that by 0.15 Å on both sides. Coordinates are in Å from the O, the vacant site, the H or the middle of two H.", "film's_making": "The film is modelled by 6 cubic, periodic and stoichiometric cells of 156 atoms, with no surface and no hydrogen of their own. A learned potential cooled each from a melt, at 10 K/ps from 1,900 to 700 K, at no pressure. 2 more of this film's cells were dropped for beginning to crystallise. r²SCAN relaxed the cells to zero pressure, though a cube keeps a shear stress of about 1 GPa, and aged them: it put a vacancy (neutral, and +2) or a proton at each O, or a hydride beside each metal atom, relaxed, undid that and relaxed again, and kept any form that was over 0.04 eV lower with no O–O or metal–metal bond. A wider search can still find lower ones. A sputtered or ALD film isn't made so, and its structure may differ.", "known_errors": "At 34 sites r²SCAN's search was repeated with twice the effort and another seed. Of their 50 lowest barriers, 37 stayed within 0.05 eV. The rest moved by a median of 24%, and three several-fold, mostly as the defect began in another form. At the full cutoff and with opposite finite differences, 12 hops' r²SCAN prefactors moved by 0.08 of a decade (root mean square; 20%), but the harmonic approximation itself wasn't tested. Converged again in cells eight times as large, in r²SCAN at the lower cutoff, 61 barriers moved by 0.10 eV (root mean square; 12% of their mean), and most where the defect rearranges the film widely. Nine more had saddles whose filled level lay over r²SCAN's conduction edge or within 0.3 eV of it, and at least four of those ionised. Even with their electrons kept at the defect, the nine fell by 25% on average (17% in HSE06 at those structures), and two by over 75%. At the same structures, 31 r²SCAN barriers differed in VASP by 0.05 eV (root mean square; 6%). Against the RPA at the same structures, 36 barriers of defects with H were on average 12% lower in r²SCAN, and 7 to 8% in HSE06 and DD-PBE0, while HISS's scattered by 12%. For 24 of bare vacancies, the root mean square difference was 5% in HSE06 and DD-PBE0, 10% in r²SCAN and 14% in HISS.", "lab_check": "We found no measured barrier or rate that is known to be this defect's, so these values are unchecked. Models of films' anneals and transistors' drift that were built on like calculations have missed their tests against measurements.", "cell": {"atoms": "In12 Ga12 Zn48 O84", "side_Å": 12.46, "film's_density_g/cm³": 5.7}, "site": "cell 3, site 145 (GaZn2), an O that was chosen at random, apart from its cell's others", "charges": [{"charge": "+1", "start": {"vacant_O_site_in_the_perfect_film": {"its_metals_(and_how_many_O_each_has)": "Ga at 1.82 Å (4 O), Zn at 1.90 Å (4 O), Zn at 1.94 Å (4 O)", "Bader_charge_e": -1.29, "electron's_potential_energy_over_the_mean_at_O_eV": -0.02}, "hydrogen_is": "H on metal", "hydrogen": [{"nearest_O_Å": 2.792, "its_metals": "Ga at 1.68 Å (3 O), Zn at 1.73 Å (3 O)", "Bader_charge_e": -0.44}]}, "search": "36 relaxations at neighbouring places, 22 NEBs and 28 saddles", "hops": [{"hop": "from H on metal to a hydroxyl", "saddles_on_the_way": 1, "H_moves_Å": [2.34], "film's_change": {"furthest_move": "Zn by 1.12 Å", "move_over_0.5_Å": "1 Zn", "bonds_broken": "1 Zn–O"}, "saddle": {"its_unstable_mode_moves_most": "H", "hydrogen": [{"nearest_O_Å": 1.572, "its_metals": "Ga at 1.95 Å (3 O)", "Bader_charge_e": 0.0}], "atoms_within_3.5_Å_of_the_moving_H_xyz": "H 0.00 0.00 0.00; O 0.96 -1.01 0.72; Ga -1.83 0.58 -0.33; Zn 0.28 1.54 -1.72; O -2.69 -0.10 1.23; Zn 0.15 -2.89 0.64; Zn 2.84 -0.93 0.01; Zn 1.41 -0.52 2.62; Zn -1.74 -2.16 -1.47; O -2.69 -0.44 -1.64; Zn 0.41 2.27 2.19; O -0.12 0.68 3.15; O 1.40 0.41 -2.94; O -1.83 -2.80 0.28", "imaginary_wavenumber_cm⁻¹": 1264}, "end": {"hydrogen_is": "a hydroxyl", "hydrogen": [{"nearest_O_Å": 0.97, "next_O_Å": 2.81, "between_those_O_Å": 3.16, "nearest_O's_metals": "Zn at 2.05 Å (4 O), Zn at 2.06 Å (4 O), Zn at 2.21 Å (4 O)", "Bader_charge_e": 0.55}], "trapped_electrons": {"of_the_highest_filled_level": "Ga with 3 O has 8% (and gains 0.67 e), Zn with 3 O has 6% (and gains 0.31 e), Zn with 3 O has 5% (and gains 0.31 e)", "closest_of_those_metals": "Ga–Zn at 2.70 Å, against 3.14 in the perfect film"}}, "end_over_the_start_eV": {"r²SCAN": -0.52, "HSE06": -0.59, "DD-PBE0": -0.57, "HISS": -0.43, "HSE06, relaxed": -0.6}, "barrier_eV": {"r²SCAN": 1.12, "HSE06": 1.19, "DD-PBE0": 1.24, "HISS": 1.51, "HSE06, relaxed": 1.19}, "barrier's_range_across_methods": {"eV": 0.39, "percent_of_their_mean": 31}, "zero-point_change_eV": -0.13, "rates": {"100 °C": {"prefactor_THz": 1900.0, "log10_of_the_rate_per_second": {"r²SCAN": 0.1, "HSE06": -0.8, "DD-PBE0": -1.4, "HISS": -5.1, "HSE06, relaxed": -0.8}, "range_in_decades": 5.2, "H's_rate_over_D's": 4.4}, "250 °C": {"prefactor_THz": 450.0, "log10_of_the_rate_per_second": {"r²SCAN": 3.9, "HSE06": 3.2, "DD-PBE0": 2.7, "HISS": 0.1, "HSE06, relaxed": 3.2}, "range_in_decades": 3.7, "H's_rate_over_D's": 2.4}, "400 °C": {"prefactor_THz": 260.0, "log10_of_the_rate_per_second": {"r²SCAN": 6.0, "HSE06": 5.5, "DD-PBE0": 5.2, "HISS": 3.1, "HSE06, relaxed": 5.5}, "range_in_decades": 2.9, "H's_rate_over_D's": 1.9}}}, {"hop": "from H on metal to a hydroxyl", "saddles_on_the_way": 2, "H_moves_Å": [2.83], "film's_change": {"furthest_move": "Zn by 1.17 Å", "move_over_0.5_Å": "2 Zn and 1 O", "bonds_broken": "2 Zn–O", "bonds_made": "1 Zn–O"}, "saddle": {"its_unstable_mode_moves_most": "H", "hydrogen": [{"nearest_O_Å": 1.524, "its_metals": "Ga at 1.75 Å (3 O)", "Bader_charge_e": -0.02}], "atoms_within_3.5_Å_of_the_moving_H_xyz": "H 0.00 0.00 0.00; O -0.32 -1.43 0.40; Ga -1.47 0.93 -0.21; Zn -1.06 -1.80 -1.31; Zn 0.80 1.83 -1.55; O -2.26 0.23 1.38; O -2.24 -0.15 -1.54; Zn 1.10 -2.71 1.04; In -1.42 -1.59 2.28; O 2.48 -1.49 1.58; O 0.51 0.92 3.27; O 1.92 0.70 -2.78; O 0.34 -2.24 -2.61; O -2.27 2.55 -0.57", "imaginary_wavenumber_cm⁻¹": 1258}, "end": {"hydrogen_is": "a hydroxyl", "hydrogen": [{"nearest_O_Å": 1.001, "next_O_Å": 1.66, "between_those_O_Å": 2.62, "nearest_O's_metals": "Zn at 1.89 Å (4 O), In at 2.11 Å (5 O)", "Bader_charge_e": 0.62}], "trapped_electrons": {"of_the_highest_filled_level": "Ga with 3 O has 11% (and gains 0.63 e), Zn with 3 O has 9% (and gains 0.32 e), Zn with 3 O has 8% (and gains 0.31 e)", "closest_of_those_metals": "Ga–Zn at 2.66 Å, against 3.14 in the perfect film"}}, "end_over_the_start_eV": {"r²SCAN": -0.33, "HSE06": -0.34, "DD-PBE0": -0.3, "HISS": -0.12, "HSE06, relaxed": -0.34}, "barrier_eV": {"r²SCAN": 1.28, "HSE06": 1.38, "DD-PBE0": 1.41, "HISS": 1.63, "HSE06, relaxed": 1.37}, "barrier's_range_across_methods": {"eV": 0.35, "percent_of_their_mean": 24}, "zero-point_change_eV": -0.08, "rates": {"100 °C": {"prefactor_THz": 130.0, "log10_of_the_rate_per_second": {"r²SCAN": -3.2, "HSE06": -4.5, "DD-PBE0": -5.0, "HISS": -7.9, "HSE06, relaxed": -4.4}, "range_in_decades": 4.7, "H's_rate_over_D's": 3.7}, "250 °C": {"prefactor_THz": 44.0, "log10_of_the_rate_per_second": {"r²SCAN": 1.3, "HSE06": 0.4, "DD-PBE0": 0.0, "HISS": -2.0, "HSE06, relaxed": 0.4}, "range_in_decades": 3.3, "H's_rate_over_D's": 2.1}, "400 °C": {"prefactor_THz": 29.0, "log10_of_the_rate_per_second": {"r²SCAN": 3.9, "HSE06": 3.2, "DD-PBE0": 2.9, "HISS": 1.3, "HSE06, relaxed": 3.2}, "range_in_decades": 2.6, "H's_rate_over_D's": 1.8}}}, {"hop": "from H on metal to a hydroxyl", "saddles_on_the_way": 1, "H_moves_Å": [2.43], "film's_change": {"furthest_move": "Zn by 1.15 Å", "move_over_0.5_Å": "3 Zn", "bonds_broken": "3 Zn–O", "bonds_made": "2 Zn–O"}, "saddle": {"its_unstable_mode_moves_most": "H", "hydrogen": [{"nearest_O_Å": 1.541, "its_metals": "Zn at 1.86 Å (3 O), Ga at 2.11 Å (3 O)", "Bader_charge_e": -0.02}], "atoms_within_3.5_Å_of_the_moving_H_xyz": "H 0.00 0.00 0.00; O 1.02 -0.24 -1.13; Zn -0.01 1.86 0.02; Ga -1.84 0.04 1.04; O -0.87 1.66 -1.84; Zn -2.01 0.01 -1.73; O -2.67 -1.05 -0.23; Zn 1.39 -2.12 -1.39; O 1.87 2.23 -0.13; Zn 2.85 0.49 -0.55; Zn 0.65 0.76 -2.86; Zn -1.71 -2.76 0.04; O -2.92 1.56 0.83; O -0.24 -3.20 -1.18", "imaginary_wavenumber_cm⁻¹": 1348}, "end": {"hydrogen_is": "a hydroxyl", "hydrogen": [{"nearest_O_Å": 0.967, "next_O_Å": 2.22, "between_those_O_Å": 2.77, "nearest_O's_metals": "Zn at 1.99 Å (4 O), Zn at 2.08 Å (4 O), Zn at 2.11 Å (5 O)", "Bader_charge_e": 0.55}], "trapped_electrons": {"of_the_highest_filled_level": "Ga with 3 O has 15% (and gains 0.70 e), Zn with 3 O has 11% (and gains 0.33 e), Zn with 3 O has 8% (and gains 0.25 e)", "closest_of_those_metals": "Ga–Zn at 2.59 Å, against 3.14 in the perfect film"}}, "end_over_the_start_eV": {"r²SCAN": -0.22, "HSE06": -0.29, "DD-PBE0": -0.26, "HISS": -0.05, "HSE06, relaxed": -0.32}, "barrier_eV": {"r²SCAN": 1.64, "HSE06": 1.77, "DD-PBE0": 1.83, "HISS": 2.2, "HSE06, relaxed": 1.78}, "barrier's_range_across_methods": {"eV": 0.55, "percent_of_their_mean": 30}, "zero-point_change_eV": -0.14, "rates": {"100 °C": {"prefactor_THz": 9400.0, "log10_of_the_rate_per_second": {"r²SCAN": -6.2, "HSE06": -8.0, "DD-PBE0": -8.8, "HISS": -13.7, "HSE06, relaxed": -8.0}, "range_in_decades": 7.5, "H's_rate_over_D's": 5.0}, "250 °C": {"prefactor_THz": 1800.0, "log10_of_the_rate_per_second": {"r²SCAN": -0.6, "HSE06": -1.8, "DD-PBE0": -2.4, "HISS": -5.9, "HSE06, relaxed": -1.8}, "range_in_decades": 5.3, "H's_rate_over_D's": 2.4}, "400 °C": {"prefactor_THz": 1000.0, "log10_of_the_rate_per_second": {"r²SCAN": 2.7, "HSE06": 1.7, "DD-PBE0": 1.3, "HISS": -1.4, "HSE06, relaxed": 1.7}, "range_in_decades": 4.1, "H's_rate_over_D's": 1.9}}, "notes": ["Its prefactor is unusually large, as the modes are much softer at the saddle. The harmonic rate may be too high."]}]}], "note_on_the_runs": "A run of rough relaxations has up to four, with the time of all and the steps of the longest.", "run_times": ["rough r²SCAN relaxations of a search, in our DFT code, 9 runs (156 atoms): 313 to 511 s each on 8 vCPUs (AMD EPYC).", "rough r²SCAN bands, with their saddles and descents, in our DFT code, 22 runs (156 atoms): 209 to 2,115 s each on 8 vCPUs (AMD EPYC, Intel Xeon).", "r²SCAN saddle search and single point, in our DFT code, 3 runs (156 atoms): 283 to 347 s each on 8 vCPUs (AMD EPYC).", "single points in HSE06, DD-PBE0, HISS, with the search for lower states, in our DFT code, 6 runs (156 atoms): 40 to 58 s each on one H200.", "HSE06 saddle search and single point, in our DFT code, 3 runs (156 atoms): 24 to 32 s each on one H200.", "r²SCAN relaxation and single point, in our DFT code, 3 runs (156 atoms): 200 to 232 s each on 8 vCPUs (AMD EPYC).", "HSE06 relaxation and single point, in our DFT code, 3 runs (156 atoms): 21 to 29 s each on one H200.", "the whole cell's rough r²SCAN force constants, by finite differences, in our DFT code, 4 runs (156 atoms): 146 to 182 s each on one H200."]}